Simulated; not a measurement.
{"material": "Fm-3m PtSn₂(110) on Fm-3m PbSe(100)", "family": "metals on semiconductors and insulators", "design": {"substrate": "PbSe", "film": "PtSn2", "fit": 1}, "method": "One abrupt interface between two stoichiometric slabs in vacuum, at 0 K, with the film strained to the substrate. Indices are on the axes of each space group's standard setting. Each crystal was relaxed beforehand in r²SCAN+rVV10 in VASP. The learned potential PET-MAD ranked its faces and endings, and with D3 chose the arrangement, and but for magnetic metals and some other magnets set the film's thinning and inner displacements and each slab's far face, which DFT holds as they are. r²SCAN+rVV10 in our DFT code (PAW, 480 eV, dipole correction) relaxed up to 6 Å on each side of the interface, and the same atoms of each slab alone, for up to three pairs of endings. The values are those of the pair with the highest work of separation less the cost of its two cuts, which is the potential's less what the bare slabs gain in DFT. Band edges are those of the unstrained bulk crystals in HSE06, plus any spin–orbit shift, lined up by the atoms' potentials in each slab's middle, and followed to the interface along any field there. The spin–orbit shifts of PbSe are HSE06's own, on that build. They're how far the whole zone's edges move, against the mean potential, when the coupling is turned on.", "check_against_measurements": {"summary": "The barriers were compared with published measurements on 249 pairs, whatever face was measured and with a pair's two barriers related by its measured gap, and were 0.45 eV off for electrons and 0.53 for holes (root mean square), with the largest misses on wide gaps. Their differences between two substrates under one metal beat predicting none, though for electrons only narrowly without the gaps of over 5 eV, but those between two metals on one substrate didn't: they were 0.44 eV off against 0.38, though 70% of those measured at 0.2 eV or more had the right sign. The works were compared with those of 62 pairs, mostly from liquid drops on ceramics or glass and then raised by 28% (the median by which the solid metals' calculated surface energies exceed their liquids' measured surface tensions), and were 0.76 J/m² too high on average, most of all on nitrides, SiC and diamond, and their differences were worse than predicting none (1.04 against 0.54 J/m²). The dipole is unchecked. Where two metals' barriers were calculated to differ by 0.65 eV or more, the measured difference was typically a third of that, so a ranking of metals is the calculation's, and may not hold in real contacts. The 25 electron barriers that were calculated at 0.6 eV or less, with 1.5 eV or more for holes, were 0.5 eV too low on average. About a fifth of the library was added after this comparison: most of its magnets, ordered alloys and semimetals, every crystal of over 24 atoms, and those with Pr, Nd or a noble gas. Eleven electron barriers with those metals, seven of them Cr's, were then 0.77 eV off, or 0.43 without Cr on BN, which was 2.2 eV too low. Three more were stopped unfinished.", "properties": {"electron barrier": {"bar": "missed, with an error in a change of substrate of 0.63 eV, against a bar of 0.40 and 1.31 for predicting no change", "least_change_taken_as_resolved": "0.65 eV"}, "hole barrier": {"bar": "missed, with an error in a change of substrate of 0.80 eV, against a bar of 0.40 and 1.71 for predicting no change", "least_change_taken_as_resolved": "0.8 eV"}}, "failed": {"a barrier's change between two metals on one substrate": "an error of 0.44 eV, against a bar of 0.40 and 0.38 for predicting no change", "work of separation": "an error in a change of 1.04 J/m², against a bar of 0.45 and 0.54 for predicting no change"}}, "known_limit": "Against measurements of liquid metals on crystals with a gap, this method's works of separation did worse than predicting no change. They are those of ideal, clean faces, and can be many times the measured ones, above all on diamond, SiC and nitrides. Our DFT code often warns that a k-mesh, which is shifted off Γ, lacks the crystal's symmetry. For 107 bulk crystals with that warning, the HSE06 gaps were within 0.1 eV of VASP's. Its effect on the slabs is untested.", "warnings": ["Nothing tests how far the two crystals would react in time, or whether this interface could be grown. Other faces, endings or oxygen contents can give very different values."], "caution": "Some of these results are doubtful; see the notes after them.", "substrate": {"formula": "PbSe", "space_group": "Fm-3m", "lattice_lengths_A": [6.145, 6.145, 6.145], "face": "(100)", "cells_in_the_ending": 1, "outer_planes_before_relaxing": "PbSe, PbSe at 3.1 Å", "on_the_relaxed_bare_face": "each element's outermost atom lies at a depth of 0.0 Å for Se and 0.0 Å for Pb", "hse06_gap_eV": 0.15, "r2scan_rvv10_gap_without_spin_orbit_coupling_eV": 0.57, "spin_orbit_coupling_included": true, "bare_ionisation_energy_eV": 4.46, "bare_electron_affinity_eV": 4.3}, "film": {"formula": "PtSn2", "space_group": "Fm-3m", "lattice_lengths_A": [6.455, 6.455, 6.455], "face": "(110)", "cells_in_the_ending": 1, "outer_planes_before_relaxing": "PtSn₂, PtSn₂ at 2.3 Å", "on_the_relaxed_bare_face": "each element's outermost atom lies at a depth of 0.0 Å for Sn and 0.3 Å for Pt", "note": "The lattice lengths are the unstrained crystal's, and the bare levels the strained film's.", "bare_work_function_eV": 4.34}, "fit": "2 cells of PtSn₂(110) on 3 of PbSe(100), with [1-10] along [011], in 56.6 Å² and 84 atoms; the film is strained by +1.0% and −4.8% in the plane and +2.9% along its normal", "values": {"electron_barrier_eV": -0.07, "hole_barrier_eV": 0.23, "work_of_separation_J_per_m2": 0.59, "shortest_distance_across_A": 2.92, "interface_dipole_eV": 0.11}, "standard_errors": {"electron_barrier_eV": 0.07, "hole_barrier_eV": 0.07, "interface_dipole_eV": 0.07}, "definitions": {"electron_barrier_eV": "The substrate's conduction edge less the Fermi level.", "hole_barrier_eV": "The Fermi level less the substrate's valence edge.", "work_of_separation_J_per_m2": "The energy to part the interface into two relaxed slabs, with the film still strained.", "shortest_distance_across_A": "The shortest distance between an atom of the substrate and one of the film.", "interface_dipole_eV": "How far joining raises the film's levels against the substrate's, from where a common vacuum level puts them.", "standard_errors": "Rough allowances for tied endings, a field in a slab, charge in r²SCAN's bands or a semimetal's gap on the k-mesh. They aren't statistical, and leave out the method's own error."}, "search": ["the learned potential PET-MAD, with D3's dispersion, relaxed 32 placings, and has a work of separation of 0.71 J/m² for this one", "PbSe ends, before relaxing and in one cell of its face, in PbSe, PbSe at 3.1 Å", "PtSn₂ ends, before relaxing and in one cell of its face, in PtSn₂, PtSn₂ at 2.3 Å"], "other_endings": [], "bonding": "shortest distance across 2.92 Å (Sn–Se, the film's atom first); contacts within 1.17 times their covalent radii and 0.7 Å of both atoms' shortest: Sn–Se 1.8 per nm² at 2.92 Å, Pt–Pb 1.8 per nm² at 2.99 Å", "structure": {"cell_A": [[4.345, 0.0, 0.0], [0.0, 13.036, 0.0], [0.0, 0.0, 50.4]], "symbols": "Pb Se Pb Se Pb Se Pb Se Pb Se Pb Se Pb Se Pb Se Pb Se Pb Se Pb Se Pb Se Pb Se Pb Se Pb Se Pb Se Pb Se Pb Se Pb Se Pb Se Pb Se Pb Se Pb Se Pb Se Pt Sn Sn Pt Sn Sn Pt Sn Sn Pt Sn Sn Pt Sn Sn Pt Sn Sn Pt Sn Sn Pt Sn Sn Pt Sn Sn Pt Sn Sn Pt Sn Sn Pt Sn Sn", "substrate_atoms": 48, "positions_from_the_learned_potential_A": [[2.17, 2.17, 7.04], [4.34, 13.03, 7.02], [4.34, 13.04, 9.92], [2.17, 2.17, 9.93], [2.17, 2.17, 13.13], [0.0, 0.0, 13.13], [0.0, 0.0, 16.2], [2.17, 2.17, 16.2], [2.17, 2.17, 19.27], [0.0, 0.0, 19.27], [0.0, 0.0, 22.35], [2.17, 2.17, 22.35], [2.18, 2.08, 25.44], [0.01, 13.01, 25.42], [0.01, 0.25, 28.89], [2.18, 2.22, 28.33], [2.17, 6.52, 7.04], [4.34, 4.34, 7.02], [4.34, 4.34, 9.92], [2.17, 6.51, 9.93], [2.17, 6.52, 13.13], [0.0, 4.35, 13.13], [0.0, 4.35, 16.2], [2.17, 6.52, 16.2], [2.17, 6.52, 19.27], [0.0, 4.35, 19.27], [0.0, 4.35, 22.35], [2.17, 6.52, 22.35], [2.18, 6.59, 25.42], [0.01, 4.35, 25.49], [0.01, 4.39, 28.4], [2.17, 6.49, 28.35], [2.17, 10.86, 7.04], [4.34, 8.68, 7.02], [4.34, 8.69, 9.92], [2.17, 10.86, 9.93], [2.17, 10.86, 13.13], [0.0, 8.69, 13.13], [0.0, 8.69, 16.2], [2.17, 10.86, 16.2], [2.17, 10.86, 19.27], [0.0, 8.69, 19.27], [0.0, 8.69, 22.35], [2.17, 10.86, 22.35], [2.18, 10.86, 25.6], [0.01, 8.7, 25.39], [0.01, 8.69, 28.75], [2.18, 10.84, 28.59], [2.19, 4.8, 43.08], [0.02, 3.09, 43.38], [0.02, 6.51, 43.37], [0.02, 8.06, 40.87], [2.19, 6.41, 40.96], [2.19, 3.19, 40.96], [2.19, 4.8, 38.61], [0.02, 3.12, 38.61], [0.02, 6.48, 38.61], [0.02, 8.06, 36.26], [2.19, 6.38, 36.26], [2.19, 3.22, 36.26], [2.19, 4.8, 34.03], [0.02, 3.16, 33.88], [0.02, 6.46, 33.85], [0.02, 8.1, 31.64], [2.19, 6.38, 31.33], [2.19, 3.2, 31.4], [2.19, 11.32, 43.08], [0.02, 9.61, 43.38], [0.02, 13.02, 43.37], [0.02, 1.54, 40.87], [2.19, 12.93, 40.96], [2.19, 9.71, 40.96], [2.19, 11.32, 38.61], [0.02, 9.64, 38.61], [0.02, 13.0, 38.61], [0.02, 1.54, 36.26], [2.19, 12.9, 36.26], [2.19, 9.74, 36.26], [2.19, 11.31, 34.0], [0.02, 9.63, 33.92], [0.02, 12.99, 33.96], [0.02, 1.5, 31.75], [2.19, 12.88, 31.62], [2.19, 9.78, 31.5]], "relaxed_positions_A": [[2.17, 2.17, 7.04], [4.34, 13.03, 7.02], [4.34, 13.04, 9.92], [2.17, 2.17, 9.93], [2.17, 2.17, 13.13], [0.0, 0.0, 13.13], [0.0, 0.0, 16.2], [2.17, 2.17, 16.2], [2.17, 2.17, 19.27], [0.0, 0.0, 19.27], [0.0, 0.0, 22.35], [2.17, 2.17, 22.35], [2.18, 2.13, 25.43], [0.0, 13.02, 25.56], [0.01, 0.08, 28.63], [2.18, 2.19, 28.35], [2.17, 6.52, 7.04], [4.34, 4.34, 7.02], [4.34, 4.34, 9.92], [2.17, 6.51, 9.93], [2.17, 6.52, 13.13], [0.0, 4.35, 13.13], [0.0, 4.35, 16.2], [2.17, 6.52, 16.2], [2.17, 6.52, 19.27], [0.0, 4.35, 19.27], [0.0, 4.35, 22.35], [2.17, 6.52, 22.35], [2.18, 6.57, 25.39], [0.0, 4.35, 25.51], [0.01, 4.34, 28.42], [2.18, 6.49, 28.34], [2.17, 10.86, 7.04], [4.34, 8.68, 7.02], [4.34, 8.69, 9.92], [2.17, 10.86, 9.93], [2.17, 10.86, 13.13], [0.0, 8.69, 13.13], [0.0, 8.69, 16.2], [2.17, 10.86, 16.2], [2.17, 10.86, 19.27], [0.0, 8.69, 19.27], [0.0, 8.69, 22.35], [2.17, 10.86, 22.35], [2.18, 10.83, 25.52], [0.0, 8.69, 25.43], [0.01, 8.64, 28.69], [2.18, 10.82, 28.49], [2.18, 4.83, 43.07], [0.01, 3.12, 43.36], [0.01, 6.53, 43.35], [0.02, 8.09, 40.85], [2.19, 6.44, 40.94], [2.19, 3.22, 40.95], [2.19, 4.83, 38.59], [0.02, 3.15, 38.6], [0.02, 6.51, 38.59], [0.02, 8.09, 36.25], [2.19, 6.41, 36.25], [2.19, 3.25, 36.25], [2.19, 4.84, 34.04], [0.02, 3.21, 33.86], [0.02, 6.5, 33.81], [0.01, 8.13, 31.64], [2.19, 6.43, 31.26], [2.19, 3.2, 31.36], [2.18, 11.35, 43.07], [0.01, 9.64, 43.36], [0.01, 13.05, 43.35], [0.02, 1.57, 40.85], [2.19, 12.95, 40.94], [2.19, 9.74, 40.95], [2.19, 11.34, 38.59], [0.02, 9.66, 38.6], [0.02, 13.02, 38.59], [0.02, 1.57, 36.25], [2.19, 12.92, 36.25], [2.19, 9.77, 36.25], [2.19, 11.32, 34.02], [0.01, 9.65, 33.88], [0.02, 12.98, 33.94], [0.01, 1.53, 31.81], [2.19, 12.92, 31.56], [2.19, 9.82, 31.43]], "largest_force_eV_per_A": 0.076}, "notes_on_the_results": {"warnings": ["Spin–orbit coupling may close or invert PbSe's gap, so its edges may be out by a few tenths of an eV.", "A negative barrier's size isn't reliable, since the edges were corrected after the charge had settled, and the k-mesh misses the band's extremum. It means that there is little or no barrier, and that the other is about the gap.", "The comparison with measurements had no search of the whole zone, and took every spin–orbit shift from r²SCAN, so it doesn't test how the edges of PbSe are found here."]}, "run_times": ["structure search with the learned potential PET-MAD and D3 (84 atoms): 96 s on 16 vCPUs (AMD EPYC).", "r²SCAN+rVV10 potentials and edges of a bulk crystal in our DFT code (2 atoms): 4 s on 16 vCPUs (AMD EPYC).", "HSE06 band edges of a bulk crystal in our DFT code (2 atoms): 6 s on 16 vCPUs (AMD EPYC).", "r²SCAN+rVV10 relaxation of a slab in our DFT code, 3 runs (36 to 84 atoms): 40 to 301 s each on 16 vCPUs (AMD EPYC, Intel Xeon).", "r²SCAN+rVV10 single point of a slab in our DFT code, 3 runs (36 to 84 atoms): 48 to 309 s each on 16 vCPUs (AMD EPYC).", "HSE06 band edges of PbSe, at listed points and over the zone, in our DFT code (2 atoms): 9 s on 16 vCPUs (Intel Xeon).", "HSE06 band edges of PbSe over the zone, without and with spin–orbit coupling, each started from r²SCAN, in our DFT code (2 atoms): 41 s on 16 vCPUs (Intel Xeon)."]}